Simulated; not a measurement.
{"series": "Adsorption of compounds of Ta on amorphous InGaZnO₄ with 6.9 OH per nm²", "what_changes": "the ligands", "about": "These values are gathered from the members' own records, and the series may have further members that aren't given here. A pair of members is compared in the methods that have both. The methods disagree on it if two put it in opposite orders, each by more than any stated margin, and it's otherwise too close to tell if one is within that margin. Signs are counted likewise. A percentage is null where the mean size is within the margin. Agreement between methods doesn't show that they're right.", "quantities": [{"quantity": "adsorption energy, in eV", "methods_and_checks": ["Plane-wave PAW DFT, with one adsorbate in a periodic slab's cell. A learned potential proposed the poses, r²SCAN+rVV10 relaxed the best, and the other functionals took its lowest structure, which they relaxed again on metals and left as it was elsewhere, so another form may be lower in them. Each value is for the lowest structure found in which the adsorbate stays whole, counted from the clean slab and the free adsorbate, and is negative for binding. A member that reacted in every start, or in effect in its lowest structure, is missing. Reactions weren't searched for and no barrier was calculated, so a member with no remark on a lower product may be only metastable too. Members can also differ in their cell, as each one's coverage shows, and unlike surfaces in their slab's thickness and in how fully they're ended."], "members": [{"member": "TaCl5", "note": "0.9 per nm²; Ta bonded to the surface's O at 1.82 Å, hydrogen-bonded, with 1 Ga–O, 2 Zn–O and 1 O–H bonds of the slab opened; counted from a metastable form of the clean slab; the search also met a lower product of a reaction, at -3.42 eV in r²SCAN+rVV10; its class is unchecked against measurements", "r²SCAN+rVV10": -2.84, "rev-vdW-DF2": -2.36, "RPBE-D3": -2.26, "HSE06-D3": -2.98, "ωB97M-V": -2.91}, {"member": "Ta(NMe2)5", "note": "0.9 per nm²; Ta bonded to the surface's O at 2.11 Å, hydrogen-bonded; counted from a metastable form of the clean slab; the search also met a lower product of a reaction, at -1.96 eV in r²SCAN+rVV10; its class is unchecked against measurements", "r²SCAN+rVV10": -1.9, "rev-vdW-DF2": -1.51, "RPBE-D3": -1.62, "HSE06-D3": -1.85, "ωB97M-V": -2.01}, {"member": "Ta(NtBu)(NEt2)3", "note": "0.4 per nm²; Ta bonded to the surface's O at 2.16 Å, hydrogen-bonded, with 1 Ga–O bond of the slab opened; counted from a metastable form of the clean slab; its class is unchecked against measurements", "r²SCAN+rVV10": -1.7, "rev-vdW-DF2": -1.29, "RPBE-D3": -1.53, "HSE06-D3": -1.57, "ωB97M-V": -1.79}], "agreement": {"margin": 0.05, "all methods": {"on_each_member's_sign": {"agree": 3, "disagree": 0}, "on_each_pair's_order": {"agree": 3, "disagree": 0}}, "rev-vdW-DF2 against r²SCAN+rVV10": {"on_each_member's_sign": {"agree": 3, "disagree": 0}, "on_each_pair's_order": {"agree": 3, "disagree": 0}, "mean_difference": 0.427, "mean_absolute_difference_as_percent_of_the_mean_size": 19.9, "mean_absolute_difference_in_changes_between_members_as_percent_of_their_mean_size": 7.9}, "RPBE-D3 against r²SCAN+rVV10": {"on_each_member's_sign": {"agree": 3, "disagree": 0}, "on_each_pair's_order": {"agree": 3, "disagree": 0}, "mean_difference": 0.343, "mean_absolute_difference_as_percent_of_the_mean_size": 16.0, "mean_absolute_difference_in_changes_between_members_as_percent_of_their_mean_size": 36.0}, "HSE06-D3 against r²SCAN+rVV10": {"on_each_member's_sign": {"agree": 3, "disagree": 0}, "on_each_pair's_order": {"agree": 3, "disagree": 0}, "mean_difference": 0.0133, "mean_absolute_difference_as_percent_of_the_mean_size": 5.0, "mean_absolute_difference_in_changes_between_members_as_percent_of_their_mean_size": 23.7}, "ωB97M-V against r²SCAN+rVV10": {"on_each_member's_sign": {"agree": 3, "disagree": 0}, "on_each_pair's_order": {"agree": 3, "disagree": 0}, "mean_difference": -0.09, "mean_absolute_difference_as_percent_of_the_mean_size": 4.2, "mean_absolute_difference_in_changes_between_members_as_percent_of_their_mean_size": 3.5}}}]}